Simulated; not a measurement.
{"formula": "Fr2PdCl5", "space_group": "P4/mmm", "property": "a calculation that gave no result", "of": {"calculation": "the phonons' Boltzmann equation", "settings": {"functional": "r2SCAN", "temperature": 300, "grain": 100}}, "method": {"name": "the phonons' Boltzmann equation, for the crystal as relaxed in r²SCAN+rVV10", "program": "dft"}, "notes": ["The remaining notes are on the crystal's structure and ground state.", "Nearly all the compounds of Fr from which the hull is built are copies of like elements' compounds, so a missing competing phase is likelier than usual.", "r²SCAN+rVV10 can choose the wrong magnetic order, or give one to a crystal that really has none."], "caution": "The crystal's structure or ground state is in some doubt; see the notes after the results.", "structure": {"cell": {"a": 7.244, "c": 5.091}, "sites": [["Fr", "2e", 0, 0.5, 0.5], ["Pd", "1a", 0, 0, 0], ["Cl", "1b", 0, 0, 0.5], ["Cl", "4j", 0.2287, 0.2287, 0]], "relaxed_in": "r²SCAN+rVV10", "starting_structure": "a guess, made by putting other elements into another crystal's structure, with its cell estimated from like compounds, by learned potentials and a fit to DFT's volumes"}, "ground_state": {"method": "r²SCAN+rVV10", "program": "dft", "energy_above_hull_meV_per_atom": 0, "magnetic_order": "antiferromagnetic"}, "notes_on_the_results": {"notes": ["The conductivity isn't settled, since in 1 of the first 2 pairs of displaced supercells the electrons settled with other magnetic moments than the crystal's at rest.", "The remaining notes are on the crystal's structure and ground state.", "In r²SCAN+rVV10, a gap as narrow as this crystal's is often half the real one, or less."]}, "run_times": {"this_calculation": ["Drawing of randomly displaced supercells: 1 s on 4 vCPUs (AMD EPYC).", "r²SCAN+rVV10 single point, 2 runs (80 atoms, 12 k-points, spin-polarised): 19 to 22 min each on 32 vCPUs (Intel Xeon).", "r²SCAN+rVV10 single point, 2 runs (48 atoms, 18 k-points, spin-polarised): 11 to 16 min each on 16 vCPUs (Intel Xeon).", "Together these used 29 vCPU-hours."]}}